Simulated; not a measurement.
{"material": "P6/mmm TaB₂(10-11) on F-43m ScNiSb(110)", "family": "metals on semiconductors and insulators", "design": {"substrate": "ScNiSb", "film": "TaB2", "fit": 1}, "method": "One abrupt interface between two stoichiometric slabs in vacuum, at 0 K, with the film strained to the substrate. Indices are on the axes of each space group's standard setting. Each crystal was relaxed beforehand in r²SCAN+rVV10 in VASP. The learned potential PET-MAD ranked its faces and endings, and with D3 chose the arrangement, and but for magnetic metals and some other magnets set the film's thinning and inner displacements and each slab's far face, which DFT holds as they are. r²SCAN+rVV10 in our DFT code (PAW, 480 eV, dipole correction) relaxed up to 6 Å on each side of the interface, and the same atoms of each slab alone, for up to three pairs of endings. The values are those of the pair with the highest work of separation less the cost of its two cuts, which is the potential's less what the bare slabs gain in DFT. Band edges are those of the unstrained bulk crystals in HSE06, plus any spin–orbit shift from r²SCAN in VASP, lined up by the atoms' potentials in each slab's middle, and followed to the interface along any field there.", "check_against_measurements": {"summary": "The barriers were compared with published measurements on 249 pairs, whatever face was measured and with a pair's two barriers related by its measured gap, and were 0.45 eV off for electrons and 0.53 for holes (root mean square), with the largest misses on wide gaps. Their differences between two substrates under one metal beat predicting none, though for electrons only narrowly without the gaps of over 5 eV, but those between two metals on one substrate didn't: they were 0.44 eV off against 0.38, though 70% of those measured at 0.2 eV or more had the right sign. The works were compared with those of 62 pairs, mostly from liquid drops on ceramics or glass and then raised by 28% (the median by which the solid metals' calculated surface energies exceed their liquids' measured surface tensions), and were 0.76 J/m² too high on average, most of all on nitrides, SiC and diamond, and their differences were worse than predicting none (1.04 against 0.54 J/m²). The dipole is unchecked. Where two metals' barriers were calculated to differ by 0.65 eV or more, the measured difference was typically a third of that, so a ranking of metals is the calculation's, and may not hold in real contacts. The 25 electron barriers that were calculated at 0.6 eV or less, with 1.5 eV or more for holes, were 0.5 eV too low on average. About a fifth of the library was added after this comparison: most of its magnets, ordered alloys and semimetals, every crystal of over 24 atoms, and those with Pr, Nd or a noble gas. Eleven electron barriers with those metals, seven of them Cr's, were then 0.77 eV off, or 0.43 without Cr on BN, which was 2.2 eV too low. Three more were stopped unfinished.", "properties": {"electron barrier": {"bar": "missed, with an error in a change of substrate of 0.63 eV, against a bar of 0.40 and 1.31 for predicting no change", "least_change_taken_as_resolved": "0.65 eV"}, "hole barrier": {"bar": "missed, with an error in a change of substrate of 0.80 eV, against a bar of 0.40 and 1.71 for predicting no change", "least_change_taken_as_resolved": "0.8 eV"}}, "failed": {"a barrier's change between two metals on one substrate": "an error of 0.44 eV, against a bar of 0.40 and 0.38 for predicting no change", "work of separation": "an error in a change of 1.04 J/m², against a bar of 0.45 and 0.54 for predicting no change"}}, "known_limit": "Against measurements of liquid metals on crystals with a gap, this method's works of separation did worse than predicting no change. They are those of ideal, clean faces, and can be many times the measured ones, above all on diamond, SiC and nitrides. Our DFT code often warns that a k-mesh, which is shifted off Γ, lacks the crystal's symmetry. For 107 bulk crystals with that warning, the HSE06 gaps were within 0.1 eV of VASP's. Its effect on the slabs is untested.", "warnings": ["Nothing tests how far the two crystals would react in time, or whether this interface could be grown. Other faces, endings or oxygen contents can give very different values."], "substrate": {"formula": "ScNiSb", "space_group": "F-43m", "lattice_lengths_A": [6.066, 6.066, 6.066], "face": "(110)", "cells_in_the_ending": 1, "outer_planes_before_relaxing": "ScNiSb, ScNiSb at 2.1 Å", "on_the_relaxed_bare_face": "each element's outermost atom lies at a depth of 0.0 Å for Sb, 0.2 Å for Sc and 0.3 Å for Ni", "hse06_gap_eV": 0.36, "r2scan_rvv10_gap_without_spin_orbit_coupling_eV": 0.35, "spin_orbit_coupling_included": true, "bare_ionisation_energy_eV": 4.02, "bare_electron_affinity_eV": 3.66}, "film": {"formula": "TaB2", "space_group": "P6/mmm", "lattice_lengths_A": [3.082, 3.082, 3.31], "face": "(10-11)", "cells_in_the_ending": 1, "outer_planes_before_relaxing": "B, Ta at 0.3 Å, B at 0.7 Å, B at 2.1 Å", "on_the_relaxed_bare_face": "each element's outermost atom lies at a depth of 0.0 Å for B and 0.4 Å for Ta", "note": "The lattice lengths are the unstrained crystal's, and the bare levels the strained film's.", "bare_work_function_eV": 4.5}, "fit": "4 cells of TaB₂(10-11) on 2 of ScNiSb(110), with [1-210] along [001], in 52.0 Å² and 138 atoms; the film is strained by +0.9% and −1.6% in the plane and +0.4% along its normal", "values": {"electron_barrier_eV": 0.17, "hole_barrier_eV": 0.2, "work_of_separation_J_per_m2": 2.28, "shortest_distance_across_A": 2.08, "interface_dipole_eV": 0.67}, "standard_errors": {}, "definitions": {"electron_barrier_eV": "The substrate's conduction edge less the Fermi level.", "hole_barrier_eV": "The Fermi level less the substrate's valence edge.", "work_of_separation_J_per_m2": "The energy to part the interface into two relaxed slabs, with the film still strained.", "shortest_distance_across_A": "The shortest distance between an atom of the substrate and one of the film.", "interface_dipole_eV": "How far joining raises the film's levels against the substrate's, from where a common vacuum level puts them."}, "search": ["the learned potential PET-MAD, with D3's dispersion, relaxed 32 placings, and has a work of separation of 2.74 J/m² for this one", "ScNiSb ends, before relaxing and in one cell of its face, in ScNiSb, ScNiSb at 2.1 Å", "TaB₂ ends, before relaxing and in one cell of its face, in B, Ta at 0.3 Å, B at 0.7 Å, B at 2.1 Å"], "other_endings": [], "bonding": "shortest distance across 2.08 Å (B–Ni, the film's atom first); contacts within 1.17 times their covalent radii and 0.7 Å of both atoms' shortest: B–Ni 3.8 per nm² at 2.08–2.20 Å, B–Sc 7.7 per nm² at 2.43–2.68 Å, B–Sb 1.9 per nm² at 2.55 Å, Ta–Ni 3.8 per nm² at 2.65–2.73 Å, Ta–Sc 3.8 per nm² at 2.96–3.02 Å, Ta–Sb 3.8 per nm² at 2.99–3.13 Å", "structure": {"cell_A": [[0.0, 6.066, 0.0], [-8.578, 0.0, 0.0], [0.0, 0.0, 48.0]], "symbols": "Sc Ni Sb Sc Ni Sb Sc Ni Sb Sc Ni Sb Sc Ni Sb Sc Ni Sb Sc Ni Sb Sc Ni Sb Sc Ni Sb Sc Ni Sb Sc Ni Sb Sc Ni Sb Sc Ni Sb Sc Ni Sb Sc Ni Sb Sc Ni Sb Sc Ni Sb Sc Ni Sb Sc Ni Sb Sc Ni Sb Sc Ni Sb Sc Ni Sb B Ta B B Ta B B Ta B B Ta B B Ta B B Ta B B Ta B B Ta B B Ta B B Ta B B Ta B B Ta B B Ta B B Ta B B Ta B B Ta B B Ta B B Ta B B Ta B B Ta B B Ta B B Ta B B Ta B B Ta B", "substrate_atoms": 66, "positions_from_the_learned_potential_A": [[-4.29, 6.03, 6.89], [-2.14, 4.45, 6.99], [-4.29, 3.01, 6.69], [-2.14, 3.03, 8.94], [-4.29, 1.51, 8.98], [-2.15, 0.01, 8.97], [-4.29, 0.0, 11.1], [-2.15, 4.55, 11.1], [-4.29, 3.03, 11.1], [-2.14, 3.03, 13.23], [-4.29, 1.52, 13.23], [-2.14, 0.0, 13.23], [-4.29, 6.07, 15.38], [-2.14, 4.55, 15.38], [-4.29, 3.03, 15.38], [-2.14, 3.03, 17.52], [-4.29, 1.52, 17.52], [-2.14, 0.0, 17.52], [-4.29, 0.0, 19.66], [-2.14, 4.55, 19.66], [-4.29, 3.03, 19.66], [-2.14, 3.03, 21.81], [-4.29, 1.52, 21.81], [-2.14, 0.0, 21.81], [-4.29, 6.05, 23.96], [-2.14, 4.56, 23.93], [-4.3, 3.02, 23.93], [-2.13, 3.09, 25.98], [-4.3, 1.44, 26.04], [-2.16, 0.03, 26.12], [-4.55, 5.87, 28.33], [-2.12, 4.84, 28.39], [-4.07, 2.93, 28.1], [-8.58, 6.03, 6.89], [-6.43, 4.45, 6.99], [-8.58, 3.01, 6.69], [-6.43, 3.03, 8.94], [-0.0, 1.51, 8.98], [-6.43, 0.01, 8.97], [-8.58, 0.0, 11.1], [-6.43, 4.55, 11.1], [-0.0, 3.03, 11.1], [-6.43, 3.03, 13.23], [0.0, 1.52, 13.23], [-6.43, 0.0, 13.23], [0.0, 6.07, 15.38], [-6.43, 4.55, 15.38], [0.0, 3.03, 15.38], [-6.43, 3.03, 17.52], [0.0, 1.52, 17.52], [-6.43, 0.0, 17.52], [0.0, 0.0, 19.66], [-6.43, 4.55, 19.66], [0.0, 3.03, 19.66], [-6.43, 3.03, 21.81], [0.0, 1.52, 21.81], [-6.43, 0.0, 21.81], [-0.01, 6.06, 23.95], [-6.44, 4.54, 23.95], [-8.56, 3.04, 23.91], [-6.39, 2.97, 26.08], [-0.01, 1.54, 26.02], [-6.48, 6.02, 26.11], [-0.05, 0.33, 28.34], [-6.4, 4.09, 28.47], [-0.07, 3.21, 28.03], [-0.49, 5.35, 41.31], [-7.28, 3.83, 40.9], [-1.14, 3.84, 40.95], [-2.25, 3.84, 39.26], [-0.42, 5.35, 38.91], [-2.84, 5.35, 38.58], [-8.28, 3.83, 37.19], [-2.13, 3.83, 36.84], [-0.26, 5.35, 36.5], [-1.39, 5.35, 35.11], [-8.09, 3.83, 34.76], [-1.94, 3.84, 34.41], [-7.37, 5.35, 33.04], [-1.21, 5.35, 32.66], [-7.95, 3.83, 32.35], [-0.49, 3.81, 30.94], [-7.19, 5.36, 30.71], [-1.07, 5.29, 30.23], [-4.77, 0.8, 41.31], [-2.99, 5.35, 40.9], [-5.42, 5.35, 40.95], [-6.54, 5.35, 39.26], [-4.7, 0.8, 38.91], [-7.13, 0.8, 38.58], [-3.99, 5.35, 37.19], [-6.42, 5.35, 36.84], [-4.55, 0.8, 36.5], [-5.67, 0.8, 35.11], [-3.8, 5.35, 34.76], [-6.23, 5.35, 34.42], [-3.07, 0.8, 33.01], [-5.5, 0.81, 32.7], [-3.64, 5.36, 32.32], [-4.76, 5.37, 30.88], [-2.91, 0.83, 30.62], [-5.36, 0.83, 30.36], [-0.49, 2.32, 41.31], [-7.28, 0.8, 40.9], [-1.14, 0.8, 40.95], [-2.25, 0.8, 39.26], [-0.42, 2.32, 38.91], [-2.84, 2.32, 38.58], [-8.28, 0.8, 37.19], [-2.13, 0.8, 36.84], [-0.26, 2.32, 36.5], [-1.39, 2.32, 35.11], [-8.09, 0.8, 34.76], [-1.94, 0.8, 34.41], [-7.37, 2.32, 33.03], [-1.21, 2.31, 32.67], [-7.95, 0.8, 32.34], [-0.48, 0.77, 30.83], [-7.22, 2.33, 30.65], [-1.04, 2.3, 30.21], [-4.77, 3.83, 41.31], [-2.99, 2.32, 40.9], [-5.42, 2.32, 40.95], [-6.54, 2.32, 39.26], [-4.7, 3.83, 38.91], [-7.13, 3.83, 38.58], [-3.99, 2.32, 37.19], [-6.42, 2.32, 36.84], [-4.55, 3.83, 36.5], [-5.67, 3.83, 35.11], [-3.8, 2.32, 34.76], [-6.23, 2.32, 34.42], [-3.07, 3.84, 33.03], [-5.5, 3.84, 32.69], [-3.66, 2.32, 32.34], [-4.8, 2.34, 30.91], [-2.94, 3.82, 30.67], [-5.37, 3.87, 30.23]], "relaxed_positions_A": [[-4.29, 6.03, 6.89], [-2.14, 4.45, 6.99], [-4.29, 3.01, 6.69], [-2.14, 3.03, 8.94], [-4.29, 1.51, 8.98], [-2.15, 0.01, 8.97], [-4.29, 0.0, 11.1], [-2.15, 4.55, 11.1], [-4.29, 3.03, 11.1], [-2.14, 3.03, 13.23], [-4.29, 1.52, 13.23], [-2.14, 0.0, 13.23], [-4.29, 6.07, 15.38], [-2.14, 4.55, 15.38], [-4.29, 3.03, 15.38], [-2.14, 3.03, 17.52], [-4.29, 1.52, 17.52], [-2.14, 0.0, 17.52], [-4.29, 0.0, 19.66], [-2.14, 4.55, 19.66], [-4.29, 3.03, 19.66], [-2.14, 3.03, 21.81], [-4.29, 1.52, 21.81], [-2.14, 0.0, 21.81], [-4.28, 6.04, 23.95], [-2.14, 4.55, 23.94], [-4.29, 3.02, 23.93], [-2.12, 3.06, 26.0], [-4.3, 1.46, 26.04], [-2.17, 0.02, 26.13], [-4.55, 5.9, 28.38], [-2.12, 4.8, 28.4], [-4.1, 2.95, 28.11], [-8.58, 6.03, 6.89], [-6.43, 4.45, 6.99], [-8.58, 3.01, 6.69], [-6.43, 3.03, 8.94], [-0.0, 1.51, 8.98], [-6.43, 0.01, 8.97], [-8.58, 0.0, 11.1], [-6.43, 4.55, 11.1], [-0.0, 3.03, 11.1], [-6.43, 3.03, 13.23], [0.0, 1.52, 13.23], [-6.43, 0.0, 13.23], [0.0, 6.07, 15.38], [-6.43, 4.55, 15.38], [0.0, 3.03, 15.38], [-6.43, 3.03, 17.52], [0.0, 1.52, 17.52], [-6.43, 0.0, 17.52], [0.0, 0.0, 19.66], [-6.43, 4.55, 19.66], [0.0, 3.03, 19.66], [-6.43, 3.03, 21.81], [0.0, 1.52, 21.81], [-6.43, 0.0, 21.81], [-0.01, 6.05, 23.95], [-6.43, 4.54, 23.95], [-8.56, 3.02, 23.93], [-6.4, 2.97, 26.09], [0.0, 1.51, 26.03], [-6.45, 6.01, 26.1], [0.01, 0.19, 28.29], [-6.43, 4.14, 28.48], [-0.07, 3.13, 28.05], [-0.46, 5.38, 41.38], [-7.26, 3.87, 40.97], [-1.11, 3.87, 41.03], [-2.23, 3.87, 39.33], [-0.39, 5.38, 38.99], [-2.82, 5.38, 38.65], [-8.26, 3.87, 37.26], [-2.11, 3.87, 36.92], [-0.24, 5.38, 36.57], [-1.36, 5.38, 35.18], [-8.09, 3.87, 34.83], [-1.92, 3.87, 34.47], [-7.37, 5.38, 33.09], [-1.21, 5.39, 32.73], [-7.95, 3.86, 32.41], [-0.5, 3.85, 30.97], [-7.2, 5.39, 30.77], [-1.08, 5.32, 30.26], [-4.75, 0.84, 41.38], [-2.97, 5.38, 40.97], [-5.4, 5.38, 41.03], [-6.52, 5.38, 39.33], [-4.68, 0.83, 38.99], [-7.11, 0.83, 38.65], [-3.97, 5.38, 37.26], [-6.39, 5.38, 36.92], [-4.53, 0.83, 36.57], [-5.65, 0.83, 35.18], [-3.79, 5.39, 34.84], [-6.22, 5.38, 34.48], [-3.08, 0.84, 33.07], [-5.51, 0.84, 32.78], [-3.64, 5.38, 32.38], [-4.78, 5.4, 30.93], [-2.91, 0.86, 30.7], [-5.37, 0.87, 30.42], [-0.46, 2.35, 41.38], [-7.26, 0.83, 40.97], [-1.11, 0.84, 41.03], [-2.23, 0.84, 39.33], [-0.39, 2.35, 38.99], [-2.82, 2.35, 38.65], [-8.26, 0.83, 37.26], [-2.11, 0.83, 36.92], [-0.24, 2.35, 36.57], [-1.36, 2.35, 35.18], [-8.08, 0.83, 34.84], [-1.93, 0.83, 34.47], [-7.38, 2.35, 33.1], [-1.22, 2.35, 32.77], [-7.95, 0.84, 32.4], [-0.49, 0.81, 30.85], [-7.24, 2.36, 30.73], [-1.05, 2.34, 30.27], [-4.75, 3.87, 41.38], [-2.97, 2.35, 40.97], [-5.4, 2.35, 41.03], [-6.52, 2.35, 39.33], [-4.68, 3.87, 38.99], [-7.11, 3.87, 38.65], [-3.97, 2.35, 37.26], [-6.39, 2.35, 36.92], [-4.53, 3.87, 36.57], [-5.65, 3.87, 35.18], [-3.79, 2.35, 34.85], [-6.22, 2.35, 34.49], [-3.08, 3.87, 33.1], [-5.49, 3.86, 32.77], [-3.66, 2.36, 32.41], [-4.81, 2.37, 30.97], [-2.96, 3.84, 30.72], [-5.38, 3.91, 30.25]], "largest_force_eV_per_A": 0.031}, "run_times": ["structure search with the learned potential PET-MAD and D3 (138 atoms): 197 s on 16 vCPUs (AMD EPYC).", "r²SCAN+rVV10 potentials and edges of a bulk crystal in our DFT code (3 atoms): 5 s on 16 vCPUs (AMD EPYC).", "HSE06 band edges of a bulk crystal in our DFT code (3 atoms): 17 s on 16 vCPUs (AMD EPYC).", "r²SCAN+rVV10 relaxation of a slab in our DFT code, 3 runs (66 to 138 atoms): 66 to 615 s each on 16 vCPUs (AMD EPYC, Intel Xeon).", "r²SCAN+rVV10 single point of a slab in our DFT code, 3 runs (66 to 138 atoms): 40 to 460 s each on 16 vCPUs (AMD EPYC, Intel Xeon)."]}